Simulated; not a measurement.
{"material": "I-42m Cu₂ZnSiTe₄(001) on P4/nmm AcOCl(001)", "family": "junctions of semiconductors and insulators", "design": {"substrate": "AcOCl", "film": "Cu2ZnSiTe4", "fit": 1}, "method": "One abrupt interface between two stoichiometric slabs in vacuum, at 0 K, with the film strained to the substrate. Indices are on the axes of each space group's standard setting. Each crystal was relaxed beforehand in r²SCAN+rVV10 in VASP. The learned potential PET-MAD ranked its faces and endings, and with D3 chose the arrangement, and but for magnetic metals and some other magnets set the film's thinning and inner displacements and each slab's far face, which DFT holds as they are. r²SCAN+rVV10 in our DFT code (PAW, 480 eV, dipole correction) relaxed up to 6 Å on each side of the interface, and the same atoms of each slab alone, for up to three pairs of endings. The values are those of the pair with the highest work of separation less the cost of its two cuts, which is the potential's less what the bare slabs gain in DFT. Band edges are those of the unstrained bulk crystals in HSE06, plus any spin–orbit shift from r²SCAN in VASP, lined up by the atoms' potentials in each slab's middle, and followed to the interface along any field there.", "check_against_measurements": {"summary": "The valence offsets were compared with published measurements on 103 pairs, whatever face was measured, and the conduction offsets on 40, many of them derived from measured gaps. They were 0.91 and 0.93 eV off (root mean square). Half of the valence offsets were within 0.38 eV, but 19 missed by over 1 eV, and the worst by 3.9 eV. Sorted afterwards, those with a face that is said to be made neutral by a partly filled plane, or with a warning of a field, did no better than predicting no change, and those with a gap of over 6 eV were about 1.2 eV off. The work and the dipole are unchecked. About a fifth of the library was added after this comparison: most of its magnets, ordered alloys and semimetals, every crystal of over 24 atoms, and those with Pr, Nd or a noble gas.", "properties": {"valence offset": {"bar": "missed, with a mean error in a change of 0.92 eV, against a bar of 0.35 and 1.76 for predicting no change", "least_change_taken_as_resolved": "0.95 eV"}, "conduction offset": {"bar": "missed, with a mean error in a change of 0.70 eV, against a bar of 0.35 and 1.42 for predicting no change", "least_change_taken_as_resolved": "0.95 eV"}}}, "warnings": ["Nothing tests how far the two crystals would react in time, or whether this interface could be grown. Other faces, endings or oxygen contents can give very different values."], "caution": "Some of these results are doubtful; see the notes after them.", "substrate": {"formula": "AcOCl", "space_group": "P4/nmm", "lattice_lengths_A": [4.239, 4.239, 7.088], "face": "(001)", "cells_in_the_ending": 1, "outer_planes_before_relaxing": "Cl, Ac at 1.3 Å, O₂ at 2.6 Å", "on_the_relaxed_bare_face": "each element's outermost atom lies at a depth of 0.0 Å for Cl, 1.4 Å for Ac and 2.7 Å for O", "hse06_gap_eV": 5.69, "r2scan_rvv10_gap_without_spin_orbit_coupling_eV": 4.69, "spin_orbit_coupling_included": true, "bare_ionisation_energy_eV": 7.68, "bare_electron_affinity_eV": 1.99}, "film": {"formula": "Cu2ZnSiTe4", "space_group": "I-42m", "lattice_lengths_A": [5.952, 5.952, 11.845], "face": "(001)", "cells_in_the_ending": 1, "outer_planes_before_relaxing": "Cu, Te₂ at 1.4 Å, ZnSi at 3.0 Å (the cut goes through a plane of Cu₂, and leaves it partly filled, with Cu)", "on_the_relaxed_bare_face": "each element's outermost atom lies at a depth of 0.0 Å for Cu, 0.2 Å for Te, 1.7 Å for Zn and 1.7 Å for Si", "note": "The lattice lengths are the unstrained crystal's, and the bare levels the strained film's.", "hse06_gap_eV": 0.88, "r2scan_rvv10_gap_without_spin_orbit_coupling_eV": 0.5, "spin_orbit_coupling_included": true, "bare_ionisation_energy_eV": 4.72, "bare_electron_affinity_eV": 3.85}, "fit": "1 cell of Cu₂ZnSiTe₄(001) on 2 of AcOCl(001), with [100] along [110], in 35.9 Å² and 68 atoms; the film is strained by +0.7% and +0.7% in the plane and −0.9% along its normal", "values": {"valence_offset_eV": 3.09, "conduction_offset_eV": -1.72, "work_of_separation_J_per_m2": 0.47, "shortest_distance_across_A": 2.4, "interface_dipole_eV": 0.13, "alignment": "straddling (type I), with the lower conduction edge in Cu₂ZnSiTe₄ and the higher valence edge in Cu₂ZnSiTe₄"}, "standard_errors": {}, "definitions": {"valence_offset_eV": "The film's valence edge less the substrate's.", "conduction_offset_eV": "The film's conduction edge less the substrate's.", "work_of_separation_J_per_m2": "The energy to part the interface into two relaxed slabs, with the film still strained.", "shortest_distance_across_A": "The shortest distance between an atom of the substrate and one of the film.", "interface_dipole_eV": "How far joining raises the film's levels against the substrate's, from where a common vacuum level puts them."}, "search": ["the learned potential PET-MAD, with D3's dispersion, relaxed 32 placings, and has a work of separation of 0.70 J/m² for this one", "AcOCl ends, before relaxing and in one cell of its face, in Cl, Ac at 1.3 Å, O₂ at 2.6 Å", "Cu₂ZnSiTe₄ ends, before relaxing and in one cell of its face, in Cu, Te₂ at 1.4 Å, ZnSi at 3.0 Å (the cut goes through a plane of Cu₂, and leaves it partly filled, with Cu)"], "other_endings": [], "bonding": "shortest distance across 2.40 Å (Cu–Cl, the film's atom first); contacts within 1.17 times their covalent radii and 0.7 Å of both atoms' shortest: Cu–Cl 2.8 per nm² at 2.40 Å, Te–Ac 5.6 per nm² at 3.82 Å", "structure": {"cell_A": [[4.239, 4.239, 0.0], [-4.239, 4.239, 0.0], [0.0, 0.0, 56.0]], "symbols": "Cl Ac O O Ac Cl Cl Ac O O Ac Cl Cl Ac O O Ac Cl Cl Ac O O Ac Cl Cl Ac O O Ac Cl Cl Ac O O Ac Cl Cu Te Te Zn Si Te Te Cu Cu Te Te Zn Si Te Te Cu Cu Te Te Zn Si Te Te Cu Cu Te Te Zn Si Te Te Cu", "substrate_atoms": 36, "positions_from_the_learned_potential_A": [[-2.13, 4.25, 6.75], [0.0, 2.12, 8.12], [-4.23, 4.24, 9.37], [2.12, 2.12, 9.37], [-2.12, 4.24, 10.63], [0.0, 2.12, 11.93], [-2.12, 4.24, 13.8], [0.0, 2.12, 15.15], [0.0, 0.0, 16.41], [2.12, 2.12, 16.41], [-2.12, 4.24, 17.68], [0.0, 2.12, 19.02], [-2.12, 4.24, 20.89], [0.0, 2.13, 22.28], [-4.23, 4.24, 23.49], [-2.1, 6.36, 23.49], [-2.12, 4.24, 24.78], [-0.02, 2.18, 25.96], [2.11, 4.25, 6.75], [0.0, 6.36, 8.12], [0.01, 4.24, 9.37], [-2.12, 2.12, 9.37], [2.12, 4.24, 10.63], [0.0, 6.36, 11.93], [2.12, 4.24, 13.8], [0.0, 6.36, 15.15], [0.0, 4.24, 16.41], [2.12, 6.36, 16.41], [2.12, 4.24, 17.68], [0.0, 6.36, 19.02], [2.12, 4.24, 20.89], [0.0, 6.36, 22.26], [0.01, 4.25, 23.47], [-2.12, 2.12, 23.48], [2.12, 4.24, 24.78], [0.01, 6.31, 26.0], [2.04, 2.15, 49.25], [-0.35, 2.27, 49.12], [0.19, 6.27, 49.12], [4.16, 4.27, 47.63], [-0.08, 4.27, 47.56], [-2.14, 4.29, 46.04], [1.99, 4.25, 46.04], [2.04, 6.39, 44.63], [2.04, 2.15, 44.63], [-0.08, 6.46, 43.22], [-0.08, 2.08, 43.22], [-0.07, 4.27, 41.7], [4.16, 4.27, 41.69], [2.12, 4.27, 40.17], [-2.26, 4.27, 40.17], [2.04, 2.15, 38.76], [2.04, 6.39, 38.76], [-0.08, 2.22, 37.35], [-0.08, 6.32, 37.35], [4.17, 4.27, 35.83], [-0.07, 4.27, 35.82], [-2.12, 4.27, 34.3], [1.98, 4.27, 34.3], [2.04, 6.39, 32.89], [2.04, 2.15, 32.89], [-0.07, 6.46, 31.47], [-0.1, 2.09, 31.48], [-0.08, 4.27, 29.97], [4.16, 4.29, 29.96], [2.12, 3.99, 28.45], [-2.26, 4.43, 28.45], [1.65, 6.31, 27.84]], "relaxed_positions_A": [[-2.13, 4.25, 6.75], [0.0, 2.12, 8.12], [-4.23, 4.24, 9.37], [2.12, 2.12, 9.37], [-2.12, 4.24, 10.63], [0.0, 2.12, 11.93], [-2.12, 4.24, 13.8], [0.0, 2.12, 15.15], [0.0, 0.0, 16.41], [2.12, 2.12, 16.41], [-2.12, 4.24, 17.68], [0.0, 2.12, 19.02], [-2.12, 4.24, 20.89], [-0.0, 2.12, 22.24], [-4.24, 4.24, 23.5], [-2.12, 6.36, 23.5], [-2.13, 4.24, 24.76], [-0.06, 2.18, 26.08], [2.11, 4.25, 6.75], [0.0, 6.36, 8.12], [0.01, 4.24, 9.37], [-2.12, 2.12, 9.37], [2.12, 4.24, 10.63], [0.0, 6.36, 11.93], [2.12, 4.24, 13.8], [0.0, 6.36, 15.15], [0.0, 4.24, 16.41], [2.12, 6.36, 16.41], [2.12, 4.24, 17.68], [0.0, 6.36, 19.02], [2.12, 4.24, 20.89], [-0.0, 6.36, 22.22], [-0.0, 4.25, 23.48], [-2.13, 2.12, 23.48], [2.12, 4.24, 24.76], [0.04, 6.31, 26.11], [2.06, 2.14, 49.37], [-0.33, 2.26, 49.24], [0.21, 6.26, 49.24], [4.18, 4.26, 47.75], [-0.06, 4.26, 47.68], [-2.12, 4.28, 46.16], [2.0, 4.24, 46.16], [2.05, 6.38, 44.75], [2.06, 2.14, 44.75], [-0.07, 6.45, 43.34], [-0.06, 2.07, 43.34], [-0.05, 4.26, 41.82], [4.18, 4.26, 41.81], [2.13, 4.26, 40.29], [-2.25, 4.26, 40.29], [2.05, 2.14, 38.88], [2.06, 6.38, 38.88], [-0.07, 2.21, 37.47], [-0.06, 6.31, 37.47], [4.18, 4.26, 35.95], [-0.06, 4.26, 35.94], [-2.11, 4.26, 34.42], [1.99, 4.26, 34.42], [2.05, 6.38, 33.01], [2.06, 2.14, 33.01], [-0.05, 6.46, 31.61], [-0.07, 2.07, 31.62], [-0.05, 4.25, 30.09], [4.18, 4.27, 30.07], [2.14, 4.0, 28.57], [-2.24, 4.39, 28.58], [1.67, 6.29, 27.87]], "largest_force_eV_per_A": 0.015}, "notes_on_the_results": {"known_limit": "Our DFT code often warns that a k-mesh, which is shifted off Γ, lacks the crystal's symmetry. For 107 bulk crystals with that warning, the HSE06 gaps were within 0.1 eV of VASP's. Its effect on the slabs is untested. ", "warnings": ["Cu₂ZnSiTe₄'s bare levels, and so the dipole, are those of its partly filled plane, and may be far from a real surface's. So may the line-up, where the crystals hardly bond.", "Alone, the slab of Cu₂ZnSiTe₄ has rearranged, moving an atom of Cu by 1.2 Å. Its bare levels are that slab's, and the work is measured against it."]}, "run_times": ["structure search with the learned potential PET-MAD and D3 (68 atoms): 175 s on 16 vCPUs (AMD EPYC).", "r²SCAN+rVV10 potentials and edges of a bulk crystal in our DFT code (6 atoms): 10 s on 16 vCPUs (AMD EPYC).", "HSE06 band edges of a bulk crystal in our DFT code (6 atoms): 66 s on 16 vCPUs (AMD EPYC).", "r²SCAN+rVV10 potentials and edges of a bulk crystal in our DFT code (8 atoms): 8 s on 16 vCPUs (AMD EPYC).", "HSE06 band edges of a bulk crystal in our DFT code (8 atoms): 17 s on 16 vCPUs (AMD EPYC).", "r²SCAN+rVV10 relaxation of a slab in our DFT code, 2 runs (36 to 68 atoms): 71 to 1,833 s each on 16 vCPUs (AMD EPYC, Intel Xeon).", "r²SCAN+rVV10 single point of a slab in our DFT code, 2 runs (36 to 68 atoms): 60 to 449 s each on 16 vCPUs (Intel Xeon).", "r²SCAN+rVV10 relaxation of a slab in our DFT code (32 atoms): 64 s on 16 vCPUs (Intel Xeon).", "r²SCAN+rVV10 single point of a slab in our DFT code (32 atoms): 82 s on 16 vCPUs (Intel Xeon)."]}